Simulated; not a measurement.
{"formula": "Mg2Rh12P7", "space_group": "P-6", "property": "plasma frequency and Fermi velocity", "method": {"name": "r²SCAN", "program": "The DFT code and BoltzTraP2 26.3.1", "known_error": "In our tests on 28 metals, its plasma frequencies missed the measured ones by 13% in the median and were mostly too high, most of all in the magnets Fe and FeSn, at 1.7 and 2.6 times the measured."}, "notes": ["BoltzTraP2 interpolated the bands from 1586 irreducible k-points. The sums over the Fermi surface are at 300 K, without spin–orbit coupling. The plasma frequency is Drude's, unscreened. All electrons are taken to have one mean free path λ, which isn't calculated. Correlations that make electrons heavier are left out."], "structure": {"cell": {"a": 9.61, "c": 3.665}, "sites": [["Mg", "1a", 0, 0, 0], ["Mg", "1d", "1/3", "2/3", 0.5], ["Rh", "3j", 0.1244, 0.4114, 0], ["Rh", "3j", 0.3983, 0.2146, 0], ["Rh", "3k", 0.0473, 0.79, 0.5], ["Rh", "3k", 0.5224, 0.0743, 0.5], ["P", "1e", "2/3", "1/3", 0], ["P", "3j", 0.0707, 0.6215, 0], ["P", "3k", 0.2628, 0.0424, 0.5]], "relaxed_in": "r²SCAN", "starting_structure": "a guess, made by putting other elements into another crystal's structure, and relaxing or resizing it with learned potentials"}, "values": {"plasma_frequency_eV": 2.05, "rms_fermi_velocity_1e5_m_per_s": 2.32, "resistivity_times_mean_free_path_1e-16_ohm_m2": 31.9, "lowest_plasma_frequency_eV": 1.52, "highest_plasma_frequency_eV": 2.81, "resistivity_times_mean_free_path_along_best_axis_1e-16_ohm_m2": 17.4, "resistivity_times_mean_free_path_along_worst_axis_1e-16_ohm_m2": 54.8}, "ground_state": {"method": "r²SCAN", "program": "dft", "energy_above_hull_meV_per_atom": 32, "magnetic_order": "none"}, "notes_on_the_results": {"notes": ["The plasma frequency is 1.52 eV in the ab plane and 2.81 along c, with a root mean square of 2.05. On their own k-mesh, these sums have 0.41 states per eV and atom at the Fermi level.", "The resistivity times λ is 54.8 × 10⁻¹⁶ Ω m² in the ab plane and 17.4 along c, with a harmonic mean of 31.9."]}, "run_times": {"this_property": ["r²SCAN single point with band energies, 10 runs (21 atoms, 176 k-points): from 21 s (bands at 35 k-points) to 4.5 min (bands at 793 k-points) on 16 vCPUs (Intel Xeon), summing to 24 min.", "BoltzTraP2, band interpolation and Boltzmann transport, 5 runs (21 atoms, 6 bands): from 3 s (35 irreducible k-points) to 16 s (1,586 irreducible k-points) on 4 vCPUs (AMD EPYC), summing to 31 s.", "Together these used 6.5 vCPU-hours."]}}